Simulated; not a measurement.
{"formula": "Ti4VSe8", "space_group": "C2/m", "property": "altermagnetism and spin splitting", "method": {"name": "r²SCAN", "program": "dft", "known_error": "Its classing of a given order agreed with a second analysis for all 137 antiferromagnets in our tests, so it is as sure as the calculated order and structure."}, "notes": ["In the calculated order, spins are opposed in all of the V–V pairs at 7.10 Å and in none at 7.17 Å. The real crystal's pattern can be another.", "The remaining notes are on the crystal's structure and ground state.", "Without a U, r²SCAN can turn an insulating sulfide or selenide with moments into a metal, as r²SCAN did GaV₄S₈ in our tests, though most such metals had no gap in HSE06 either.", "r²SCAN can give a metal moments that are too large, or that the real one lacks, and can choose the wrong order."], "structure": {"cell": {"a": 12.243, "b": 7.189, "c": 8.658, "beta": 134.29}, "sites": [["Ti", "4g", 0, 0.2642, 0], ["Ti", "4i", 0.2575, 0, 0.51], ["V", "2c", 0, 0, 0.5], ["Se", "4i", 0.0344, 0, 0.8309], ["Se", "4i", 0.4561, 0, 0.1675], ["Se", "8j", 0.2086, 0.2494, 0.6696]], "relaxed_in": "r²SCAN", "starting_structure": "a guess, made by putting other elements into another crystal's structure, and relaxing or resizing it with learned potentials"}, "values": {"is_altermagnet": false, "largest_spin_moment_within_a_sphere_μB": 2.13}, "ground_state": {"method": "r²SCAN", "program": "dft", "energy_above_hull_meV_per_atom": 0, "magnetic_order": "antiferromagnetic"}, "notes_on_the_results": {"notes": ["It isn't an altermagnet, since a translation takes one spin's atoms to the other's, which makes the two spins' bands the same at every k-point. None of the orders that were searched is one."]}}